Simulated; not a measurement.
{"series": "Wet etching by peracetic acid with HF, as an oxidant, with 3 further water molecules: Si(GeH₃)–GeH₃, with H or OH on the centre", "what_changes": "the number of OH groups on the centre", "about": "These values are gathered from the members' own records, and the series may have further members that aren't given here. A pair of members is compared in the methods that have both. The methods disagree on it if two put it in opposite orders, each by more than any stated margin, and it's otherwise too close to tell if one is within that margin. Signs are counted likewise. A percentage is null where the mean size is within the margin. Agreement between methods doesn't show that they're right.", "quantities": [{"quantity": "the free-energy barrier at 25 °C, in kJ/mol, as the largest rise from the separate reactants, their complex or an intermediate", "methods_and_checks": ["Each cluster is a free molecule, whose name gives the bond that breaks after a dash, or as atoms 1 and 2 of its SMILES, and one step's rate isn't a film's etch rate. The functionals' values are def2-TZVPD single points by PySCF 2.15.1, in SMD water unless another continuum is named, on B3LYP-D4's structures, which a learned potential proposed, and with B3LYP-D4's vibrations. Any CCSD(T) is Psi4 1.11's DLPNO, with MP2's correction to the basis limit and ωB97M-V's solvation. The separate reactants are the cluster alone, and the etchant with its waters, each at 1 mol/L but for water, which is pure. Every method's barrier is along the path whose top is the lowest found by ωB97M-V, though it may start from a minimum beside that path, and every method's highest free energy is on that same path, which needn't be the lowest by the other methods. These calculations missed their check against measurements. ωB97M-V's barriers are 13 kJ/mol (17%) off on average for molecules in water, and order 49 of 53 clearly different pairs rightly, but its differences are about as far off as the measured ones are large. Against films' etch rates it's 27 kJ/mol (30%) off for Si, Ge and their compounds, and 44 (54%) too low for metals' oxides. It orders only 24 of 35 clear pairs of films rightly, and wrongly makes nitride faster than silica in dilute HF, and Ge slower than Si in H₂O₂.", "In our oxidations by peroxides, ωB97M-V is on average 14 kJ/mol (about 12% of the barrier) above CCSD(T) at 100 highest saddles whose O–O is over 1.7 Å, by up to 49, but on average level with it at 292 shorter ones. So a barrier with a long O–O is probably too high, and its choice between two mechanisms with unlike O–O lengths is unreliable.", "The products' complex is the lowest oxidised form that was found, which may lie further steps beyond the last saddle.", "The etchant's parts start together, and the cost of bringing them together from a dilute bath is left out."], "members": [{"member": "SiH₂(GeH₃)–GeH₃", "note": "Oxidation in one step. Its zero leaves out the coming together of C₂H₄O₃ and HF from a dilute bath, whose free energy is +7 kJ/mol by ωB97M-V at 1 mol/L, from three waters round each.", "ωB97M-V": 118.7, "PBE0-D3(BJ)": 106.4, "r²SCAN-D4": 81.5, "LC-ωPBE-D3(BJ)": 136.2, "ωB97M-V in C-PCM": 129.3}, {"member": "SiH(GeH₃)(OH)–GeH₃", "note": "Oxidation in several steps. Its zero leaves out the coming together of C₂H₄O₃ and HF from a dilute bath, whose free energy is +7 kJ/mol by ωB97M-V at 1 mol/L, from three waters round each.", "ωB97M-V": 81.4, "PBE0-D3(BJ)": 69.6, "r²SCAN-D4": 60.6, "LC-ωPBE-D3(BJ)": 95.1, "ωB97M-V in C-PCM": 82.4}, {"member": "Si(GeH₃)(OH)₂–GeH₃", "note": "Oxidation in several steps. Its zero leaves out the coming together of C₂H₄O₃ and HF from a dilute bath, whose free energy is +7 kJ/mol by ωB97M-V at 1 mol/L, from three waters round each.", "ωB97M-V": 81.5, "PBE0-D3(BJ)": 69.9, "r²SCAN-D4": 58.3, "LC-ωPBE-D3(BJ)": 97.2, "ωB97M-V in C-PCM": 83.4}], "agreement": {"margin": 4.0, "all methods": {"on_each_member's_sign": {"agree": 3, "disagree": 0}, "on_each_pair's_order": {"agree": 2, "disagree": 0, "too_close_to_tell": 1}}, "PBE0-D3(BJ) against ωB97M-V": {"on_each_member's_sign": {"agree": 3, "disagree": 0}, "on_each_pair's_order": {"agree": 2, "disagree": 0, "too_close_to_tell": 1}, "mean_difference": -11.9, "mean_absolute_difference_as_percent_of_the_mean_size": 12.7, "mean_absolute_difference_in_changes_between_members_as_percent_of_their_mean_size": 1.9}, "r²SCAN-D4 against ωB97M-V": {"on_each_member's_sign": {"agree": 3, "disagree": 0}, "on_each_pair's_order": {"agree": 2, "disagree": 0, "too_close_to_tell": 1}, "mean_difference": -27.1, "mean_absolute_difference_as_percent_of_the_mean_size": 28.8, "mean_absolute_difference_in_changes_between_members_as_percent_of_their_mean_size": 44.0}, "LC-ωPBE-D3(BJ) against ωB97M-V": {"on_each_member's_sign": {"agree": 3, "disagree": 0}, "on_each_pair's_order": {"agree": 2, "disagree": 0, "too_close_to_tell": 1}, "mean_difference": 15.6, "mean_absolute_difference_as_percent_of_the_mean_size": 16.7, "mean_absolute_difference_in_changes_between_members_as_percent_of_their_mean_size": 10.2}, "ωB97M-V in C-PCM against ωB97M-V": {"on_each_member's_sign": {"agree": 3, "disagree": 0}, "on_each_pair's_order": {"agree": 2, "disagree": 0, "too_close_to_tell": 1}, "mean_difference": 4.5, "mean_absolute_difference_as_percent_of_the_mean_size": 4.8, "mean_absolute_difference_in_changes_between_members_as_percent_of_their_mean_size": 25.7}}}, {"quantity": "the path's highest free energy above the separate reactants at 25 °C, in kJ/mol", "methods_and_checks": ["Each cluster is a free molecule, whose name gives the bond that breaks after a dash, or as atoms 1 and 2 of its SMILES, and one step's rate isn't a film's etch rate. The functionals' values are def2-TZVPD single points by PySCF 2.15.1, in SMD water unless another continuum is named, on B3LYP-D4's structures, which a learned potential proposed, and with B3LYP-D4's vibrations. Any CCSD(T) is Psi4 1.11's DLPNO, with MP2's correction to the basis limit and ωB97M-V's solvation. The separate reactants are the cluster alone, and the etchant with its waters, each at 1 mol/L but for water, which is pure. Every method's barrier is along the path whose top is the lowest found by ωB97M-V, though it may start from a minimum beside that path, and every method's highest free energy is on that same path, which needn't be the lowest by the other methods. These calculations missed their check against measurements. ωB97M-V's barriers are 13 kJ/mol (17%) off on average for molecules in water, and order 49 of 53 clearly different pairs rightly, but its differences are about as far off as the measured ones are large. Against films' etch rates it's 27 kJ/mol (30%) off for Si, Ge and their compounds, and 44 (54%) too low for metals' oxides. It orders only 24 of 35 clear pairs of films rightly, and wrongly makes nitride faster than silica in dilute HF, and Ge slower than Si in H₂O₂.", "In our oxidations by peroxides, ωB97M-V is on average 14 kJ/mol (about 12% of the barrier) above CCSD(T) at 100 highest saddles whose O–O is over 1.7 Å, by up to 49, but on average level with it at 292 shorter ones. So a barrier with a long O–O is probably too high, and its choice between two mechanisms with unlike O–O lengths is unreliable.", "The products' complex is the lowest oxidised form that was found, which may lie further steps beyond the last saddle.", "The etchant's parts start together, and the cost of bringing them together from a dilute bath is left out."], "members": [{"member": "SiH₂(GeH₃)–GeH₃", "ωB97M-V": 118.7, "PBE0-D3(BJ)": 106.4, "r²SCAN-D4": 81.5, "LC-ωPBE-D3(BJ)": 136.2, "ωB97M-V in C-PCM": 129.3}, {"member": "SiH(GeH₃)(OH)–GeH₃", "ωB97M-V": 81.4, "PBE0-D3(BJ)": 69.6, "r²SCAN-D4": 60.6, "LC-ωPBE-D3(BJ)": 95.1, "ωB97M-V in C-PCM": 82.4}, {"member": "Si(GeH₃)(OH)₂–GeH₃", "ωB97M-V": 81.5, "PBE0-D3(BJ)": 69.9, "r²SCAN-D4": 58.3, "LC-ωPBE-D3(BJ)": 97.2, "ωB97M-V in C-PCM": 83.4}], "agreement": {"margin": 4.0, "all methods": {"on_each_member's_sign": {"agree": 3, "disagree": 0}, "on_each_pair's_order": {"agree": 2, "disagree": 0, "too_close_to_tell": 1}}, "PBE0-D3(BJ) against ωB97M-V": {"on_each_member's_sign": {"agree": 3, "disagree": 0}, "on_each_pair's_order": {"agree": 2, "disagree": 0, "too_close_to_tell": 1}, "mean_difference": -11.9, "mean_absolute_difference_as_percent_of_the_mean_size": 12.7, "mean_absolute_difference_in_changes_between_members_as_percent_of_their_mean_size": 1.9}, "r²SCAN-D4 against ωB97M-V": {"on_each_member's_sign": {"agree": 3, "disagree": 0}, "on_each_pair's_order": {"agree": 2, "disagree": 0, "too_close_to_tell": 1}, "mean_difference": -27.1, "mean_absolute_difference_as_percent_of_the_mean_size": 28.8, "mean_absolute_difference_in_changes_between_members_as_percent_of_their_mean_size": 44.0}, "LC-ωPBE-D3(BJ) against ωB97M-V": {"on_each_member's_sign": {"agree": 3, "disagree": 0}, "on_each_pair's_order": {"agree": 2, "disagree": 0, "too_close_to_tell": 1}, "mean_difference": 15.6, "mean_absolute_difference_as_percent_of_the_mean_size": 16.7, "mean_absolute_difference_in_changes_between_members_as_percent_of_their_mean_size": 10.2}, "ωB97M-V in C-PCM against ωB97M-V": {"on_each_member's_sign": {"agree": 3, "disagree": 0}, "on_each_pair's_order": {"agree": 2, "disagree": 0, "too_close_to_tell": 1}, "mean_difference": 4.5, "mean_absolute_difference_as_percent_of_the_mean_size": 4.8, "mean_absolute_difference_in_changes_between_members_as_percent_of_their_mean_size": 25.7}}}]}